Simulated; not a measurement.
{"material": "P6/mmm ThNi₂(10-11) on R3c LiTaO₃(11-20)", "family": "metals on semiconductors and insulators", "design": {"substrate": "LiTaO3", "film": "ThNi2", "fit": 1}, "method": "One abrupt interface between two stoichiometric slabs in vacuum, at 0 K, with the film strained to the substrate. Indices are on the axes of each space group's standard setting. Each crystal was relaxed beforehand in r²SCAN+rVV10 in VASP. The learned potential PET-MAD ranked its faces and endings, and with D3 chose the arrangement, and but for magnetic metals and some other magnets set the film's thinning and inner displacements and each slab's far face, which DFT holds as they are. r²SCAN+rVV10 in our DFT code (PAW, 480 eV, dipole correction) relaxed up to 6 Å on each side of the interface, and the same atoms of each slab alone, for up to three pairs of endings. The values are those of the pair with the highest work of separation less the cost of its two cuts, which is the potential's less what the bare slabs gain in DFT. Band edges are those of the unstrained bulk crystals in HSE06, plus any spin–orbit shift from r²SCAN in VASP, lined up by the atoms' potentials in each slab's middle, and followed to the interface along any field there.", "check_against_measurements": {"summary": "The barriers were compared with published measurements on 249 pairs, whatever face was measured and with a pair's two barriers related by its measured gap, and were 0.45 eV off for electrons and 0.53 for holes (root mean square), with the largest misses on wide gaps. Their differences between two substrates under one metal beat predicting none, though for electrons only narrowly without the gaps of over 5 eV, but those between two metals on one substrate didn't: they were 0.44 eV off against 0.38, though 70% of those measured at 0.2 eV or more had the right sign. The works were compared with those of 62 pairs, mostly from liquid drops on ceramics or glass and then raised by 28% (the median by which the solid metals' calculated surface energies exceed their liquids' measured surface tensions), and were 0.76 J/m² too high on average, most of all on nitrides, SiC and diamond, and their differences were worse than predicting none (1.04 against 0.54 J/m²). The dipole is unchecked. Where two metals' barriers were calculated to differ by 0.65 eV or more, the measured difference was typically a third of that, so a ranking of metals is the calculation's, and may not hold in real contacts. The 25 electron barriers that were calculated at 0.6 eV or less, with 1.5 eV or more for holes, were 0.5 eV too low on average. About a fifth of the library was added after this comparison: most of its magnets, ordered alloys and semimetals, every crystal of over 24 atoms, and those with Pr, Nd or a noble gas. Eleven electron barriers with those metals, seven of them Cr's, were then 0.77 eV off, or 0.43 without Cr on BN, which was 2.2 eV too low. Three more were stopped unfinished.", "properties": {"electron barrier": {"bar": "missed, with an error in a change of substrate of 0.63 eV, against a bar of 0.40 and 1.31 for predicting no change", "least_change_taken_as_resolved": "0.65 eV"}, "hole barrier": {"bar": "missed, with an error in a change of substrate of 0.80 eV, against a bar of 0.40 and 1.71 for predicting no change", "least_change_taken_as_resolved": "0.8 eV"}}, "failed": {"a barrier's change between two metals on one substrate": "an error of 0.44 eV, against a bar of 0.40 and 0.38 for predicting no change", "work of separation": "an error in a change of 1.04 J/m², against a bar of 0.45 and 0.54 for predicting no change"}}, "known_limit": "Against measurements of liquid metals on crystals with a gap, this method's works of separation did worse than predicting no change. They are those of ideal, clean faces, and can be many times the measured ones, above all on diamond, SiC and nitrides. Our DFT code often warns that a k-mesh, which is shifted off Γ, lacks the crystal's symmetry. For 107 bulk crystals with that warning, the HSE06 gaps were within 0.1 eV of VASP's. Its effect on the slabs is untested.", "warnings": ["Nothing tests how far the two crystals would react in time, or whether this interface could be grown. Other faces, endings or oxygen contents can give very different values."], "caution": "Some of these results are doubtful; see the notes after them.", "substrate": {"formula": "LiTaO3", "space_group": "R3c", "lattice_lengths_A": [5.113, 5.113, 13.757], "face": "(11-20)", "cells_in_the_ending": 1, "outer_planes_before_relaxing": "O₂, O at 0.3 Å, Li₂Ta₂ at 1.0 Å, O₂ at 1.8 Å", "on_the_relaxed_bare_face": "each element's outermost atom lies at a depth of 0.0 Å for O, 0.7 Å for Li and 1.3 Å for Ta", "hse06_gap_eV": 5.24, "r2scan_rvv10_gap_without_spin_orbit_coupling_eV": 4.32, "spin_orbit_coupling_included": true, "bare_ionisation_energy_eV": 8.55, "bare_electron_affinity_eV": 3.31}, "film": {"formula": "ThNi2", "space_group": "P6/mmm", "lattice_lengths_A": [4.066, 4.066, 3.759], "face": "(10-11)", "cells_in_the_ending": 1, "outer_planes_before_relaxing": "Ni, Th at 0.4 Å, Ni at 0.9 Å, Ni at 2.6 Å", "on_the_relaxed_bare_face": "each element's outermost atom lies at a depth of 0.0 Å for Th and 0.0 Å for Ni", "note": "The lattice lengths are the unstrained crystal's, and the bare levels the strained film's.", "bare_work_function_eV": 3.3}, "fit": "4 cells of ThNi₂(10-11) on 2 of LiTaO₃(11-20), with [2-1-1-3] along [1-10-1], in 81.2 Å² and 220 atoms; the film is strained by +1.5% and −4.4% in the plane and +2.1% along its normal", "values": {"electron_barrier_eV": 0.81, "hole_barrier_eV": 4.43, "work_of_separation_J_per_m2": 1.77, "shortest_distance_across_A": 1.99, "interface_dipole_eV": -0.83}, "standard_errors": {"work_of_separation_J_per_m2": 0.02, "electron_barrier_eV": 0.12, "hole_barrier_eV": 0.12, "interface_dipole_eV": 0.13, "shortest_distance_across_A": 0.02}, "definitions": {"electron_barrier_eV": "The substrate's conduction edge less the Fermi level.", "hole_barrier_eV": "The Fermi level less the substrate's valence edge.", "work_of_separation_J_per_m2": "The energy to part the interface into two relaxed slabs, with the film still strained.", "shortest_distance_across_A": "The shortest distance between an atom of the substrate and one of the film.", "interface_dipole_eV": "How far joining raises the film's levels against the substrate's, from where a common vacuum level puts them.", "standard_errors": "Rough allowances for tied endings, a field in a slab, charge in r²SCAN's bands or a semimetal's gap on the k-mesh. They aren't statistical, and leave out the method's own error."}, "search": ["the learned potential PET-MAD, with D3's dispersion, relaxed 32 placings of 2 pairs of endings, and has a work of separation of 1.82 J/m² for this one", "LiTaO₃ ends, before relaxing and in one cell of its face, in O₂, O at 0.3 Å, Li₂Ta₂ at 1.0 Å, O₂ at 1.8 Å", "ThNi₂ ends, before relaxing and in one cell of its face, in Ni, Th at 0.4 Å, Ni at 0.9 Å, Ni at 2.6 Å"], "other_endings": ["in the same DFT with LiTaO₃ ending in O, O at 0.7 Å, O at 1.0 Å, Li₂Ta₂ at 1.6 Å (the cut goes through a plane of O₃, and leaves it partly filled, with O), which ranks 0.03 J/m² behind: electron barrier 0.58 eV, hole barrier 4.67 eV, dipole −1.09 eV and work of separation 1.73 J/m², with a bare ionisation energy of 9.06 eV for LiTaO₃ and Ni–O nearest across (its joined cell's furthest atom, of Ni, moved 2.01 Å; less sure, for a rearranged joined cell)", "another pair of endings ties with the first, in this ranking or in the potential's alone, so its values could have come first"], "bonding": "shortest distance across 1.99 Å (Ni–O, the film's atom first); contacts within 1.17 times their covalent radii and 0.7 Å of both atoms' shortest: Ni–O 3.7 per nm² at 1.99–2.17 Å, Th–O 9.9 per nm² at 2.25–2.70 Å, Ni–Ta 3.7 per nm² at 2.40–2.64 Å", "structure": {"cell_A": [[5.454, 0.0, 0.0], [1.321, 14.892, 0.0], [0.0, 0.0, 46.08]], "symbols": "O O O Li Li Ta Ta O O O O O O Li Li Ta Ta O O O O O O Li Li Ta Ta O O O O O O Li Li Ta Ta O O O O O O Li Li Ta Ta O O O O O O Li Li Ta Ta O O O O O O Li Li Ta Ta O O O O O O Li Li Ta Ta O O O O O O Li Li Ta Ta O O O O O O Li Li Ta Ta O O O O O O Li Li Ta Ta O O O O O O Li Li Ta Ta O O O O O O Li Li Ta Ta O O O O O O Li Li Ta Ta O O O O O O Li Li Ta Ta O O O O O O Li Li Ta Ta O O O Ni Th Ni Ni Th Ni Ni Th Ni Ni Th Ni Ni Th Ni Ni Th Ni Ni Th Ni Ni Th Ni Ni Th Ni Ni Th Ni Ni Th Ni Ni Th Ni Ni Th Ni Ni Th Ni Ni Th Ni Ni Th Ni Ni Th Ni Ni Th Ni Ni Th Ni Ni Th Ni", "substrate_atoms": 160, "positions_from_the_learned_potential_A": [[1.46, 1.0, 7.0], [3.68, 5.32, 7.11], [5.58, 3.39, 7.23], [2.63, 3.69, 7.71], [3.95, 14.62, 7.69], [5.25, 5.17, 8.02], [5.5, 1.57, 7.91], [5.44, 7.13, 8.06], [3.5, 2.04, 8.77], [1.66, 4.83, 8.94], [4.47, 4.71, 9.65], [0.75, 1.89, 9.6], [2.9, 7.15, 9.81], [0.18, 0.11, 10.63], [0.43, 3.65, 10.56], [2.66, 1.63, 10.39], [2.77, 5.36, 10.47], [2.5, 3.41, 11.11], [1.07, 5.75, 11.41], [4.1, 1.02, 11.45], [1.32, 1.06, 12.03], [3.78, 5.69, 12.13], [5.24, 3.43, 12.39], [3.09, 3.74, 13.05], [2.76, 0.02, 13.05], [5.59, 5.35, 13.05], [5.26, 1.63, 13.05], [5.57, 7.15, 13.7], [3.44, 1.98, 13.95], [1.66, 4.75, 14.04], [4.39, 4.75, 14.61], [0.72, 1.98, 14.69], [2.84, 7.15, 14.95], [0.03, 0.02, 15.6], [0.36, 3.74, 15.6], [2.53, 1.63, 15.6], [2.86, 5.35, 15.6], [2.51, 3.43, 16.26], [1.05, 5.71, 16.51], [4.06, 1.03, 16.6], [1.33, 1.03, 17.16], [3.77, 5.71, 17.25], [5.24, 3.43, 17.5], [3.09, 3.74, 18.16], [2.76, 0.02, 18.16], [5.59, 5.35, 18.16], [5.26, 1.63, 18.16], [5.57, 7.15, 18.81], [3.44, 1.98, 19.07], [1.66, 4.75, 19.15], [4.39, 4.75, 19.72], [0.72, 1.98, 19.81], [2.84, 7.15, 20.06], [0.03, 0.02, 20.71], [0.36, 3.74, 20.71], [2.53, 1.63, 20.71], [2.86, 5.35, 20.71], [2.51, 3.43, 21.37], [1.04, 5.75, 21.67], [4.05, 1.1, 21.76], [1.37, 1.02, 22.27], [3.75, 5.7, 22.43], [5.24, 3.47, 22.71], [3.04, 3.55, 23.18], [4.12, 14.85, 23.25], [5.54, 5.38, 23.24], [5.33, 1.61, 23.29], [5.5, 7.14, 24.0], [3.66, 2.15, 24.41], [1.71, 4.77, 24.18], [4.53, 4.81, 25.12], [0.93, 1.79, 24.86], [2.65, 7.1, 25.31], [1.61, 14.88, 25.45], [5.58, 3.23, 25.81], [2.78, 1.48, 25.99], [2.8, 5.19, 25.67], [2.14, 3.39, 26.39], [2.39, 5.64, 27.51], [4.54, 0.98, 26.66], [2.12, 8.45, 7.0], [4.34, 12.76, 7.11], [6.24, 10.84, 7.23], [3.29, 11.14, 7.71], [3.29, 7.17, 7.69], [5.91, 12.62, 8.02], [6.16, 9.02, 7.91], [6.1, 14.58, 8.06], [4.16, 9.49, 8.77], [2.32, 12.28, 8.94], [5.13, 12.16, 9.65], [1.41, 9.33, 9.6], [3.56, 14.6, 9.81], [0.84, 7.55, 10.63], [1.09, 11.09, 10.56], [3.32, 9.08, 10.39], [3.43, 12.81, 10.47], [3.16, 10.85, 11.11], [1.73, 13.2, 11.41], [4.76, 8.46, 11.45], [1.98, 8.5, 12.03], [4.44, 13.13, 12.13], [5.9, 10.88, 12.39], [3.75, 11.19, 13.05], [3.42, 7.47, 13.05], [6.25, 12.8, 13.05], [5.92, 9.07, 13.05], [6.23, 14.6, 13.7], [4.1, 9.43, 13.95], [2.32, 12.2, 14.04], [5.05, 12.2, 14.61], [1.38, 9.43, 14.69], [3.5, 14.6, 14.95], [0.69, 7.47, 15.6], [1.02, 11.19, 15.6], [3.19, 9.07, 15.6], [3.52, 12.8, 15.6], [3.17, 10.88, 16.26], [1.71, 13.15, 16.51], [4.72, 8.48, 16.6], [1.99, 8.48, 17.16], [4.43, 13.15, 17.25], [5.9, 10.88, 17.5], [3.75, 11.19, 18.16], [3.42, 7.47, 18.16], [6.25, 12.8, 18.16], [5.92, 9.07, 18.16], [6.23, 14.6, 18.81], [4.1, 9.43, 19.07], [2.32, 12.2, 19.15], [5.05, 12.2, 19.72], [1.38, 9.43, 19.81], [3.5, 14.6, 20.06], [0.69, 7.47, 20.71], [1.02, 11.19, 20.71], [3.19, 9.07, 20.71], [3.52, 12.8, 20.71], [3.17, 10.88, 21.37], [1.7, 13.13, 21.65], [4.7, 8.44, 21.77], [1.98, 8.47, 22.33], [4.42, 13.11, 22.39], [5.89, 10.85, 22.68], [3.74, 11.32, 23.33], [3.4, 7.46, 23.26], [6.26, 12.79, 23.29], [5.89, 9.06, 23.25], [6.19, 14.62, 23.85], [4.05, 9.43, 24.22], [2.31, 12.21, 24.3], [5.04, 12.26, 24.93], [1.25, 9.38, 25.03], [3.68, 14.63, 25.25], [5.92, 7.7, 25.89], [1.16, 11.42, 25.67], [3.07, 9.02, 25.77], [3.59, 12.86, 26.1], [3.26, 10.86, 26.54], [1.74, 13.27, 26.55], [4.41, 8.33, 26.96], [2.95, 0.44, 39.08], [2.06, 3.04, 39.06], [4.77, 1.87, 38.65], [0.98, 1.34, 37.07], [3.59, 0.28, 36.4], [2.45, 2.93, 36.07], [3.91, 2.43, 34.31], [1.11, 1.34, 33.88], [3.76, 0.26, 33.44], [6.53, 14.65, 31.65], [4.16, 2.3, 31.21], [1.36, 1.24, 30.69], [2.41, 0.72, 28.66], [6.66, 14.39, 28.41], [4.34, 2.2, 28.15], [4.64, 4.17, 39.08], [3.75, 6.76, 39.06], [1.01, 5.6, 38.65], [2.67, 5.07, 37.07], [5.29, 4.01, 36.4], [4.14, 6.66, 36.07], [5.6, 6.15, 34.31], [2.8, 5.06, 33.88], [5.46, 3.98, 33.44], [1.54, 3.35, 31.74], [5.9, 6.06, 31.4], [3.15, 4.99, 30.97], [4.65, 4.22, 29.22], [1.82, 3.54, 28.74], [0.62, 6.12, 28.8], [0.88, 7.89, 39.08], [5.44, 10.48, 39.06], [2.7, 9.32, 38.65], [4.37, 8.79, 37.07], [1.53, 7.73, 36.4], [5.83, 10.38, 36.07], [1.84, 9.87, 34.31], [4.5, 8.79, 33.88], [1.7, 7.7, 33.44], [3.32, 7.23, 31.83], [2.08, 9.86, 31.29], [4.87, 8.72, 30.78], [1.15, 8.41, 29.16], [3.55, 7.15, 28.83], [2.19, 10.06, 28.02], [2.57, 11.61, 39.08], [1.68, 14.21, 39.06], [4.4, 13.04, 38.65], [6.06, 12.51, 37.07], [3.22, 11.45, 36.4], [2.07, 14.1, 36.07], [3.53, 13.6, 34.31], [6.19, 12.51, 33.88], [3.39, 11.42, 33.44], [4.78, 10.89, 31.63], [3.65, 13.6, 31.35], [6.11, 12.56, 30.7], [2.48, 11.92, 29.46], [4.97, 10.67, 28.59], [4.19, 13.28, 28.43]], "relaxed_positions_A": [[1.46, 1.0, 7.0], [3.68, 5.32, 7.11], [5.58, 3.39, 7.23], [2.63, 3.69, 7.71], [3.95, 14.62, 7.69], [5.25, 5.17, 8.02], [5.5, 1.57, 7.91], [5.44, 7.13, 8.06], [3.5, 2.04, 8.77], [1.66, 4.83, 8.94], [4.47, 4.71, 9.65], [0.75, 1.89, 9.6], [2.9, 7.15, 9.81], [0.18, 0.11, 10.63], [0.43, 3.65, 10.56], [2.66, 1.63, 10.39], [2.77, 5.36, 10.47], [2.5, 3.41, 11.11], [1.07, 5.75, 11.41], [4.1, 1.02, 11.45], [1.32, 1.06, 12.03], [3.78, 5.69, 12.13], [5.24, 3.43, 12.39], [3.09, 3.74, 13.05], [2.76, 0.02, 13.05], [5.59, 5.35, 13.05], [5.26, 1.63, 13.05], [5.57, 7.15, 13.7], [3.44, 1.98, 13.95], [1.66, 4.75, 14.04], [4.39, 4.75, 14.61], [0.72, 1.98, 14.69], [2.84, 7.15, 14.95], [0.03, 0.02, 15.6], [0.36, 3.74, 15.6], [2.53, 1.63, 15.6], [2.86, 5.35, 15.6], [2.51, 3.43, 16.26], [1.05, 5.71, 16.51], [4.06, 1.03, 16.6], [1.33, 1.03, 17.16], [3.77, 5.71, 17.25], [5.24, 3.43, 17.5], [3.09, 3.74, 18.16], [2.76, 0.02, 18.16], [5.59, 5.35, 18.16], [5.26, 1.63, 18.16], [5.57, 7.15, 18.81], [3.44, 1.98, 19.07], [1.66, 4.75, 19.15], [4.39, 4.75, 19.72], [0.72, 1.98, 19.81], [2.84, 7.15, 20.06], [0.03, 0.02, 20.71], [0.36, 3.74, 20.71], [2.53, 1.63, 20.71], [2.86, 5.35, 20.71], [2.51, 3.43, 21.37], [1.06, 5.76, 21.65], [4.1, 1.09, 21.68], [1.4, 1.08, 22.27], [3.78, 5.75, 22.37], [5.4, 3.49, 22.65], [2.25, 3.07, 23.38], [4.05, 14.84, 23.23], [5.52, 5.39, 23.23], [5.23, 1.65, 23.29], [5.52, 7.17, 23.99], [3.66, 2.12, 24.32], [1.7, 4.82, 24.21], [4.57, 4.83, 25.07], [0.96, 1.87, 24.79], [2.74, 7.13, 25.31], [1.65, 14.91, 25.43], [5.33, 3.05, 25.82], [2.78, 1.38, 26.08], [2.84, 5.17, 25.66], [2.39, 3.36, 26.37], [2.37, 5.63, 27.48], [4.6, 1.17, 26.62], [2.12, 8.45, 7.0], [4.34, 12.76, 7.11], [6.24, 10.84, 7.23], [3.29, 11.14, 7.71], [3.29, 7.17, 7.69], [5.91, 12.62, 8.02], [6.16, 9.02, 7.91], [6.1, 14.58, 8.06], [4.16, 9.49, 8.77], [2.32, 12.28, 8.94], [5.13, 12.16, 9.65], [1.41, 9.33, 9.6], [3.56, 14.6, 9.81], [0.84, 7.55, 10.63], [1.09, 11.09, 10.56], [3.32, 9.08, 10.39], [3.43, 12.81, 10.47], [3.16, 10.85, 11.11], [1.73, 13.2, 11.41], [4.76, 8.46, 11.45], [1.98, 8.5, 12.03], [4.44, 13.13, 12.13], [5.9, 10.88, 12.39], [3.75, 11.19, 13.05], [3.42, 7.47, 13.05], [6.25, 12.8, 13.05], [5.92, 9.07, 13.05], [6.23, 14.6, 13.7], [4.1, 9.43, 13.95], [2.32, 12.2, 14.04], [5.05, 12.2, 14.61], [1.38, 9.43, 14.69], [3.5, 14.6, 14.95], [0.69, 7.47, 15.6], [1.02, 11.19, 15.6], [3.19, 9.07, 15.6], [3.52, 12.8, 15.6], [3.17, 10.88, 16.26], [1.71, 13.15, 16.51], [4.72, 8.48, 16.6], [1.99, 8.48, 17.16], [4.43, 13.15, 17.25], [5.9, 10.88, 17.5], [3.75, 11.19, 18.16], [3.42, 7.47, 18.16], [6.25, 12.8, 18.16], [5.92, 9.07, 18.16], [6.23, 14.6, 18.81], [4.1, 9.43, 19.07], [2.32, 12.2, 19.15], [5.05, 12.2, 19.72], [1.38, 9.43, 19.81], [3.5, 14.6, 20.06], [0.69, 7.47, 20.71], [1.02, 11.19, 20.71], [3.19, 9.07, 20.71], [3.52, 12.8, 20.71], [3.17, 10.88, 21.37], [1.7, 13.13, 21.6], [4.7, 8.46, 21.73], [1.97, 8.48, 22.3], [4.43, 13.13, 22.35], [5.89, 10.85, 22.63], [3.77, 11.31, 23.34], [3.38, 7.48, 23.28], [6.28, 12.78, 23.29], [5.89, 9.08, 23.27], [6.25, 14.62, 23.82], [4.05, 9.46, 24.18], [2.33, 12.2, 24.24], [5.08, 12.27, 24.88], [1.27, 9.4, 25.0], [3.69, 14.63, 25.13], [5.93, 7.73, 25.95], [1.21, 11.54, 25.71], [3.09, 9.05, 25.76], [3.65, 12.9, 26.09], [3.28, 10.9, 26.47], [1.8, 13.31, 26.53], [4.43, 8.47, 27.0], [2.96, 0.33, 39.11], [2.06, 2.92, 39.1], [4.78, 1.76, 38.68], [0.99, 1.23, 37.1], [3.6, 0.17, 36.43], [2.46, 2.82, 36.1], [3.91, 2.31, 34.34], [1.12, 1.23, 33.91], [3.77, 0.14, 33.47], [6.56, 14.56, 31.67], [4.19, 2.21, 31.21], [1.43, 1.18, 30.69], [2.34, 0.72, 28.47], [6.69, 14.43, 28.4], [4.4, 2.25, 28.28], [4.65, 4.05, 39.11], [3.76, 6.65, 39.1], [1.02, 5.48, 38.68], [2.68, 4.95, 37.1], [5.3, 3.89, 36.43], [4.15, 6.54, 36.1], [5.61, 6.03, 34.34], [2.81, 4.95, 33.91], [5.47, 3.86, 33.47], [1.54, 3.27, 31.77], [5.92, 6.0, 31.36], [3.13, 4.93, 31.04], [4.68, 4.28, 29.28], [1.82, 3.5, 28.71], [0.62, 6.12, 28.67], [0.89, 7.77, 39.11], [5.45, 10.37, 39.1], [2.71, 9.2, 38.68], [4.38, 8.67, 37.1], [1.54, 7.62, 36.43], [5.84, 10.26, 36.1], [1.85, 9.76, 34.34], [4.51, 8.67, 33.91], [1.71, 7.59, 33.47], [3.34, 7.18, 31.82], [2.08, 9.79, 31.26], [4.9, 8.66, 30.77], [1.19, 8.39, 29.08], [3.55, 7.13, 28.82], [2.14, 10.13, 27.97], [2.58, 11.5, 39.11], [1.69, 14.09, 39.1], [4.41, 12.93, 38.68], [6.07, 12.4, 37.1], [3.23, 11.34, 36.43], [2.08, 13.99, 36.1], [3.54, 13.48, 34.34], [6.2, 12.4, 33.91], [3.4, 11.31, 33.47], [4.76, 10.85, 31.6], [3.69, 13.52, 31.33], [6.19, 12.46, 30.68], [2.6, 11.91, 29.42], [4.97, 10.63, 28.53], [4.26, 13.34, 28.37]], "largest_force_eV_per_A": 0.079}, "notes_on_the_results": {"warnings": ["The joined cell has rearranged, moving an atom of O in LiTaO₃ by 1.5 Å, and another search could end elsewhere.", "The crystals have begun to react or mix, and the values include that. These atoms have lost at least half of their shortest bonds to their own crystal, and are bonded to the other: 1 O of LiTaO₃ (from Li to Ni).", "Alone, the slab of LiTaO₃ has rearranged, moving an atom of O by 2.3 Å. Its bare levels are that slab's, and the work is measured against it."]}, "run_times": ["structure search with the learned potential PET-MAD and D3 (220 atoms): 708 s on 16 vCPUs (AMD EPYC).", "r²SCAN+rVV10 potentials and edges of a bulk crystal in our DFT code (10 atoms): 17 s on 16 vCPUs (Intel Xeon).", "HSE06 band edges of a bulk crystal in our DFT code (10 atoms): 10 s on 16 vCPUs (AMD EPYC).", "r²SCAN+rVV10 relaxation of a slab in our DFT code, 5 runs (60 to 220 atoms): 133 to 3,005 s each on 16 vCPUs (AMD EPYC, Intel Xeon).", "r²SCAN+rVV10 single point of a slab in our DFT code, 5 runs (60 to 220 atoms): 118 to 924 s each on 16 vCPUs (AMD EPYC, Intel Xeon)."]}